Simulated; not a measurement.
{"series": "Thermal ALD from Ir(hfac)(CO)2 and B2H6", "what_changes": "the film or its face", "about": "These values are gathered from the members' own records, and the series may have further members that aren't given here. A pair of members is compared in the methods that have both. The methods disagree on it if two put it in opposite orders, each by more than any stated margin, and it's otherwise too close to tell if one is within that margin. Signs are counted likewise. A percentage is null where the mean size is within the margin. Agreement between methods doesn't show that they're right.", "quantities": [{"quantity": "the lowest temperature at which one dose of the precursor by itself leaves a C atom a nm² in broken ligands, in K", "methods_and_checks": ["Our own mean-field simulations of thermal ALD on one face of the film, every 25 °C from 50 to 650 °C, with rate constants from plane-wave DFT: rev-vdW-DF2's structures and vibrations, and each functional's single points. Doses are 10 Pa of the precursor for 2 s and 100 Pa of each co-reactant for 10 s. optB88-vdW is close kin to rev-vdW-DF2, and RPBE has no dispersion, which can give a molecule a false barrier to landing. The model has only the film's own surface and buries free carbon only where a quantity says so, so it can miss the decomposition that ends a real window. It assumes that by-products never return, so that an uphill cycle can run, that a dose of Si or B limits itself, and that just one layer of a compound film can react in a cycle, and mixes freely. It also assumes that H and a co-reactant's own species don't crowd the precursor's, though in DFT's layers they do. Many windows rest on that, so a note gives rev-vdW-DF2's value with shared crowding where it differs. Each cycle has its own list of steps, whose choice can change a carbon-bearing precursor's growth hundreds of times, and decide whether there is any. A full layer can jam, since a step's products need their whole size in it, which can give a false lack of growth. Growth can be very sensitive to those sizes: making one residue 7% smaller cut one cycle's a hundredfold, and giving fragments that differ only in H their own sizes, in place of one, moved some onsets by over 200 K, in several functionals alike. Growth counts as the film's where it's near its composition, the precursor doesn't go on depositing with its residues, and no one foreign solid stays favoured, with over one atom a nm² of its foreign elements on the face, through all the doses (in unlimited growth, the precursor's) of the last cycle, or of most of the last ones where they swing. One usually is after some dose, so a real film may be impure. Growth doesn't count as self-limited where a longer dose of the precursor, or of a co-reactant with Al or Zn, was found to raise the deposit steeply, to several layers. All four functionals put every checked deposition from a halide, a carbonyl or RuO4 too far uphill, by about half of its enthalpy's mean size, so a lack of growth, or etching, may be false even where they agree. This model missed our pass mark against published processes (70% of each outcome right, and temperatures within 50 K, better than guessing their median and 75% in order). So did an earlier version, whose cases guided its changes. It ran at its own doses, on flat faces, and is fitted to no case, but wasn't built blind to any. Growth counted, self-limited or not, at any temperature that the paper tried, unless one foreign solid stayed favoured. The figures are rev-vdW-DF2's. Its new cases are too few for a pass. Of 6 processes that grew the metal, it grew it in 3, but all of those are just old cases with one more dose. In 6 that grew an oxide or a nitride, it grew no metal, but nothing else either. For 7 precursors, its temperatures of decomposition were a mean 219 K from the published ones (42% of the absolute temperature; +162 K with its sign), or 120 K (23%; +40 K) if their carbon can become graphite, against 85 K for guessing their median. Many of the published ones are only upper bounds, and one is disputed. On the old cases, which are no test of the changes, it grew the metal in 19 of the 24 that did (RPBE in 4, and rev-vdW-DF2 in 2 if every adsorbate crowds every other), and wrongly in 3 of the 11 that didn't. It was off by 78 K (16%; +58 K) in 18 lowest reported temperatures of growth, against 47 K for guessing, and by 267 K (50%; +255 K) in 8 of decomposition, or 126 K (24%; +37 K) with graphite, against 86 K. Temperatures outside 50 to 650 °C count as those ends, and without graphite 9 of the 15 precursors didn't decompose below 650 °C. Most of the processes that grew the metal burn the ligands of Ru, Rh or Ir, and none confirms the model's growth from a chloride, or of a silicide or an aluminide. The model also missed our pass mark on published processes for Co, Cu, Ni, Pt, W and four nitrides, with no silicide or aluminide among them. They were listed beforehand, but the model was then changed after runs on closely related cycles, and a few weren't calculated. In rev-vdW-DF2 it grew the metal in 13 of 15 that did (7 if every adsorbate crowds every other, and 4 in RPBE), though two of those were only a Cu precursor's own decomposition. The count stayed at 13 until more of nitrogen's steps were added, which made it 14, but that came after these results had been seen, so the gain is no test. It grew the metal in just 2 of 12 more that had been set aside as poorer tests. It grew a conducting nitride in 2 of 10 that did, and only from 450 °C. Of 28 that gave an oxide, another nitride or nothing, it wrongly grew the conductor in 11 (4 with that crowding), and nothing in 14. With O₂ or O₃ as the only co-reactant, all 12 processes of Co, Cu, Ni and W really gave oxides, but it gave the metal in 7. It was off by a mean 122 K (23% of the absolute temperature; +89 K with its sign) in 11 lowest reported temperatures of growth, most of all on the nitrides, against 79 K for guessing their median. In 11 temperatures of decomposition, many only bounds and none on Cu or Ni, it was off by 264 K (51%; +264 K), or 135 K (26%; +84 K) with graphite, against 66 K. Those figures count as 650 °C the 2 that didn't grow below that, and the 7 that didn't decompose (1 with graphite)."], "members": [{"member": "Ir(100)", "note": "Perhaps lower in rev-vdW-DF2, r²SCAN+rVV10, optB88-vdW and RPBE. The precursor's carbon has no sink in the model's main runs, so any that stays shuts the face, and limits the growth by assumption. A lack of deposition by the precursor alone, or a window's upper end, is therefore no sign that it's stable. In the other limit, if its carbon can also become graphite with no barrier, which may be too easy, the precursor alone still stops up to 650 °C in rev-vdW-DF2. Other residues, or fragments that don't reach bare C, can still shut the face, so that is no sign of stability either.", "rev-vdW-DF2": 323.0, "r²SCAN+rVV10": 323.0, "optB88-vdW": 323.0, "RPBE": 323.0}, {"member": "Ir(111)", "note": "None up to 923 K in RPBE. Perhaps lower in rev-vdW-DF2, r²SCAN+rVV10 and optB88-vdW. The precursor's carbon has no sink in the model's main runs, so any that stays shuts the face, and limits the growth by assumption. A lack of deposition by the precursor alone, or a window's upper end, is therefore no sign that it's stable. In the other limit, if its carbon can also become graphite with no barrier, which may be too easy, the precursor alone still stops up to 650 °C in rev-vdW-DF2. Other residues, or fragments that don't reach bare C, can still shut the face, so that is no sign of stability either.", "rev-vdW-DF2": 323.0, "r²SCAN+rVV10": 323.0, "optB88-vdW": 323.0}, {"member": "Ir(211)", "note": "Perhaps lower in rev-vdW-DF2, r²SCAN+rVV10, optB88-vdW and RPBE. In the model all sites are alike, and each fragment and top has the best place that was found, so on this face every site can act as the step's edge, and the terraces have no paths of their own. As the precursor lands, a ligand already lets go of much of its hold on the metal, so its binding includes that, and its first barriers aren't those of the whole molecule. Whether a search finds such a form is partly chance, and can make similar precursors' binding differ by over 2 eV. The precursor's carbon has no sink in the model's main runs, so any that stays shuts the face, and limits the growth by assumption. A lack of deposition by the precursor alone, or a window's upper end, is therefore no sign that it's stable. In the other limit, if its carbon can also become graphite with no barrier, which may be too easy, the precursor alone still stops up to 650 °C in rev-vdW-DF2. Other residues, or fragments that don't reach bare C, can still shut the face, so that is no sign of stability either.", "rev-vdW-DF2": 323.0, "r²SCAN+rVV10": 323.0, "optB88-vdW": 323.0, "RPBE": 323.0}], "agreement": {"margin": 25.0, "all methods but RPBE": {"on_each_member's_sign": {"agree": 3, "disagree": 0}, "on_each_pair's_order": {"agree": 0, "disagree": 0, "too_close_to_tell": 3}}, "all methods": {"on_each_member's_sign": {"agree": 3, "disagree": 0}, "on_each_pair's_order": {"agree": 0, "disagree": 0, "too_close_to_tell": 3}}, "r²SCAN+rVV10 against rev-vdW-DF2": {"on_each_member's_sign": {"agree": 3, "disagree": 0}, "on_each_pair's_order": {"agree": 0, "disagree": 0, "too_close_to_tell": 3}, "mean_difference": 0.0, "mean_absolute_difference_as_percent_of_the_mean_size": 0.0, "mean_absolute_difference_in_changes_between_members_as_percent_of_their_mean_size": null}, "optB88-vdW against rev-vdW-DF2": {"on_each_member's_sign": {"agree": 3, "disagree": 0}, "on_each_pair's_order": {"agree": 0, "disagree": 0, "too_close_to_tell": 3}, "mean_difference": 0.0, "mean_absolute_difference_as_percent_of_the_mean_size": 0.0, "mean_absolute_difference_in_changes_between_members_as_percent_of_their_mean_size": null}, "RPBE against rev-vdW-DF2": {"on_each_member's_sign": {"agree": 2, "disagree": 0}, "on_each_pair's_order": {"agree": 0, "disagree": 0, "too_close_to_tell": 1}, "mean_difference": 0.0, "mean_absolute_difference_as_percent_of_the_mean_size": 0.0, "mean_absolute_difference_in_changes_between_members_as_percent_of_their_mean_size": null}}}, {"quantity": "the width of the film's window of self-limited growth up to 400 °C, in K (25 for each temperature in it)", "methods_and_checks": ["Our own mean-field simulations of thermal ALD on one face of the film, every 25 °C from 50 to 650 °C, with rate constants from plane-wave DFT: rev-vdW-DF2's structures and vibrations, and each functional's single points. Doses are 10 Pa of the precursor for 2 s and 100 Pa of each co-reactant for 10 s. optB88-vdW is close kin to rev-vdW-DF2, and RPBE has no dispersion, which can give a molecule a false barrier to landing. The model has only the film's own surface and buries free carbon only where a quantity says so, so it can miss the decomposition that ends a real window. It assumes that by-products never return, so that an uphill cycle can run, that a dose of Si or B limits itself, and that just one layer of a compound film can react in a cycle, and mixes freely. It also assumes that H and a co-reactant's own species don't crowd the precursor's, though in DFT's layers they do. Many windows rest on that, so a note gives rev-vdW-DF2's value with shared crowding where it differs. Each cycle has its own list of steps, whose choice can change a carbon-bearing precursor's growth hundreds of times, and decide whether there is any. A full layer can jam, since a step's products need their whole size in it, which can give a false lack of growth. Growth can be very sensitive to those sizes: making one residue 7% smaller cut one cycle's a hundredfold, and giving fragments that differ only in H their own sizes, in place of one, moved some onsets by over 200 K, in several functionals alike. Growth counts as the film's where it's near its composition, the precursor doesn't go on depositing with its residues, and no one foreign solid stays favoured, with over one atom a nm² of its foreign elements on the face, through all the doses (in unlimited growth, the precursor's) of the last cycle, or of most of the last ones where they swing. One usually is after some dose, so a real film may be impure. Growth doesn't count as self-limited where a longer dose of the precursor, or of a co-reactant with Al or Zn, was found to raise the deposit steeply, to several layers. All four functionals put every checked deposition from a halide, a carbonyl or RuO4 too far uphill, by about half of its enthalpy's mean size, so a lack of growth, or etching, may be false even where they agree. This model missed our pass mark against published processes (70% of each outcome right, and temperatures within 50 K, better than guessing their median and 75% in order). So did an earlier version, whose cases guided its changes. It ran at its own doses, on flat faces, and is fitted to no case, but wasn't built blind to any. Growth counted, self-limited or not, at any temperature that the paper tried, unless one foreign solid stayed favoured. The figures are rev-vdW-DF2's. Its new cases are too few for a pass. Of 6 processes that grew the metal, it grew it in 3, but all of those are just old cases with one more dose. In 6 that grew an oxide or a nitride, it grew no metal, but nothing else either. For 7 precursors, its temperatures of decomposition were a mean 219 K from the published ones (42% of the absolute temperature; +162 K with its sign), or 120 K (23%; +40 K) if their carbon can become graphite, against 85 K for guessing their median. Many of the published ones are only upper bounds, and one is disputed. On the old cases, which are no test of the changes, it grew the metal in 19 of the 24 that did (RPBE in 4, and rev-vdW-DF2 in 2 if every adsorbate crowds every other), and wrongly in 3 of the 11 that didn't. It was off by 78 K (16%; +58 K) in 18 lowest reported temperatures of growth, against 47 K for guessing, and by 267 K (50%; +255 K) in 8 of decomposition, or 126 K (24%; +37 K) with graphite, against 86 K. Temperatures outside 50 to 650 °C count as those ends, and without graphite 9 of the 15 precursors didn't decompose below 650 °C. Most of the processes that grew the metal burn the ligands of Ru, Rh or Ir, and none confirms the model's growth from a chloride, or of a silicide or an aluminide. The model also missed our pass mark on published processes for Co, Cu, Ni, Pt, W and four nitrides, with no silicide or aluminide among them. They were listed beforehand, but the model was then changed after runs on closely related cycles, and a few weren't calculated. In rev-vdW-DF2 it grew the metal in 13 of 15 that did (7 if every adsorbate crowds every other, and 4 in RPBE), though two of those were only a Cu precursor's own decomposition. The count stayed at 13 until more of nitrogen's steps were added, which made it 14, but that came after these results had been seen, so the gain is no test. It grew the metal in just 2 of 12 more that had been set aside as poorer tests. It grew a conducting nitride in 2 of 10 that did, and only from 450 °C. Of 28 that gave an oxide, another nitride or nothing, it wrongly grew the conductor in 11 (4 with that crowding), and nothing in 14. With O₂ or O₃ as the only co-reactant, all 12 processes of Co, Cu, Ni and W really gave oxides, but it gave the metal in 7. It was off by a mean 122 K (23% of the absolute temperature; +89 K with its sign) in 11 lowest reported temperatures of growth, most of all on the nitrides, against 79 K for guessing their median. In 11 temperatures of decomposition, many only bounds and none on Cu or Ni, it was off by 264 K (51%; +264 K), or 135 K (26%; +84 K) with graphite, against 66 K. Those figures count as 650 °C the 2 that didn't grow below that, and the 7 that didn't decompose (1 with graphite)."], "members": [{"member": "Ir(100)", "note": "The precursor's carbon has no sink in the model's main runs, so any that stays shuts the face, and limits the growth by assumption. A lack of deposition by the precursor alone, or a window's upper end, is therefore no sign that it's stable. In the other limit, if its carbon can also become graphite with no barrier, which may be too easy, the precursor alone still stops up to 650 °C in rev-vdW-DF2. Other residues, or fragments that don't reach bare C, can still shut the face, so that is no sign of stability either. Near or below the simulated amounts of B*, DFT's layers rebuild the face or react, so their saturation is unsure, and a real face may go on reacting.", "rev-vdW-DF2": 0.0, "r²SCAN+rVV10": 0.0, "optB88-vdW": 0.0, "RPBE": 0.0}, {"member": "Ir(111)", "note": "The precursor's carbon has no sink in the model's main runs, so any that stays shuts the face, and limits the growth by assumption. A lack of deposition by the precursor alone, or a window's upper end, is therefore no sign that it's stable. In the other limit, if its carbon can also become graphite with no barrier, which may be too easy, the precursor alone still stops up to 650 °C in rev-vdW-DF2. Other residues, or fragments that don't reach bare C, can still shut the face, so that is no sign of stability either. Near or below the simulated amounts of B*, DFT's layers rebuild the face or react, so their saturation is unsure, and a real face may go on reacting.", "rev-vdW-DF2": 0.0, "r²SCAN+rVV10": 0.0, "optB88-vdW": 0.0, "RPBE": 0.0}, {"member": "Ir(211)", "note": "In the model all sites are alike, and each fragment and top has the best place that was found, so on this face every site can act as the step's edge, and the terraces have no paths of their own. As the precursor lands, a ligand already lets go of much of its hold on the metal, so its binding includes that, and its first barriers aren't those of the whole molecule. Whether a search finds such a form is partly chance, and can make similar precursors' binding differ by over 2 eV. The precursor's carbon has no sink in the model's main runs, so any that stays shuts the face, and limits the growth by assumption. A lack of deposition by the precursor alone, or a window's upper end, is therefore no sign that it's stable. In the other limit, if its carbon can also become graphite with no barrier, which may be too easy, the precursor alone still stops up to 650 °C in rev-vdW-DF2. Other residues, or fragments that don't reach bare C, can still shut the face, so that is no sign of stability either. Near or below the simulated amounts of B*, DFT's layers rebuild the face or react, so their saturation is unsure, and a real face may go on reacting.", "rev-vdW-DF2": 0.0, "r²SCAN+rVV10": 0.0, "optB88-vdW": 0.0, "RPBE": 0.0}], "agreement": {"margin": 25.0, "all methods but RPBE": {"on_each_member's_sign": {"agree": 0, "disagree": 0, "too_close_to_tell": 3}, "on_each_pair's_order": {"agree": 0, "disagree": 0, "too_close_to_tell": 3}}, "all methods": {"on_each_member's_sign": {"agree": 0, "disagree": 0, "too_close_to_tell": 3}, "on_each_pair's_order": {"agree": 0, "disagree": 0, "too_close_to_tell": 3}}, "r²SCAN+rVV10 against rev-vdW-DF2": {"on_each_member's_sign": {"agree": 0, "disagree": 0, "too_close_to_tell": 3}, "on_each_pair's_order": {"agree": 0, "disagree": 0, "too_close_to_tell": 3}, "mean_difference": 0.0, "mean_absolute_difference_as_percent_of_the_mean_size": null, "mean_absolute_difference_in_changes_between_members_as_percent_of_their_mean_size": null}, "optB88-vdW against rev-vdW-DF2": {"on_each_member's_sign": {"agree": 0, "disagree": 0, "too_close_to_tell": 3}, "on_each_pair's_order": {"agree": 0, "disagree": 0, "too_close_to_tell": 3}, "mean_difference": 0.0, "mean_absolute_difference_as_percent_of_the_mean_size": null, "mean_absolute_difference_in_changes_between_members_as_percent_of_their_mean_size": null}, "RPBE against rev-vdW-DF2": {"on_each_member's_sign": {"agree": 0, "disagree": 0, "too_close_to_tell": 3}, "on_each_pair's_order": {"agree": 0, "disagree": 0, "too_close_to_tell": 3}, "mean_difference": 0.0, "mean_absolute_difference_as_percent_of_the_mean_size": null, "mean_absolute_difference_in_changes_between_members_as_percent_of_their_mean_size": null}}}]}